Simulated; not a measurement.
{"formula": "Ra3Ca2Si2N6", "space_group": "C2/c", "property": "orbital make-up of the electronic states", "method": {"name": "r²SCAN, with Löwdin's projections of the states", "program": "our DFT code", "known_error": "In our tests on 61 crystals, our DFT code and VASP agreed within 0.05 eV on a centre and 1 point on a share nine times in ten, but another choice of orbitals often changes a share by 10 to 60% of itself, and typically moves a centre by 0.1 eV, or by 0.3 for an early metal's d and 0.7 for a metal's p."}, "notes": ["Our DFT code projects the states on free atoms' orbitals, made orthogonal by Löwdin's method, and our own script averages over energy, so counts and shares are approximate.", "A shell's centre is the mean energy of the middle 80% of its filled states, over all its element's atoms, and its marks are the means around their 10% and 90% points. Its count includes its share of the bonds, so a formally empty shell has one too.", "What a shell has below the lowest energy that is counted, as in the 2s bands of N, O and F, is left out, so its count can be short.", "Energies are from the valence-band top, and states are counted down to −12 eV. A shell may have gaps between its marks, so its centre is a mean and needn't be a level. Weight in a distant band can pull a mark far out, and the centre too.", "The shares of the highest filled and the lowest empty state are means over any states that are degenerate with them. Those within 0.3 eV can differ, since a flatter band nearby can outweigh that state.", "The empty d shells of Ra and Ca are projected on for the shares, and not for the counts.", "The d shells of Ra and Ca are wide enough to take in part of the neighbours' states, so their weight in the filled states can be too high.", "The values leave out spin–orbit coupling.", "The remaining notes are on the crystal's structure and ground state.", "Nearly all the compounds of Ra from which the hull is built are copies of like elements' compounds, so a missing competing phase is likelier than usual.", "The gap in r²SCAN is typically 20 to 30% too narrow, by our tests."], "caution": "Some of these results are doubtful; see the notes after them.", "structure": {"cell": {"a": 10.18, "b": 7.02, "c": 13.566, "beta": 102.95}, "sites": [["Ra", "4e", 0, 0.0847, 0.25], ["Ra", "8f", 0.0624, 0.2412, 0.9947], ["Ca", "8f", 0.1494, 0.4482, 0.7216], ["Si", "8f", 0.2211, 0.3442, 0.4194], ["N", "8f", 0.0662, 0.4522, 0.3694], ["N", "8f", 0.1722, 0.1236, 0.6639], ["N", "8f", 0.2066, 0.0947, 0.4498]], "relaxed_in": "r²SCAN", "starting_structure": "a guess, made by putting other elements into another crystal's structure, with its cell estimated from like compounds, by learned potentials and a fit to DFT's volumes"}, "values": {"filled_shells": {"Si 3p": {"electrons_per_atom": 1.2, "centre_eV": -3.52, "lower_mark_eV": -6.9, "upper_mark_eV": -2.1}, "N 2p": {"electrons_per_atom": 4.7, "centre_eV": -1.87, "lower_mark_eV": -4.7, "upper_mark_eV": -0.4}}, "shares_within_0.3_eV_of_the_valence_band_top_percent": {"N 2p": 83, "Ra 6d": 6, "Ca 3d": 5, "the rest": 5}, "shares_within_0.3_eV_of_the_conduction_band_bottom_percent": {"Ca 3d": 18, "Ra 6d": 16, "N 2p": 7, "Si 3p": 1, "the rest": 58}, "shares_of_the_highest_filled_state_percent": {"N 2p": 86, "Ca 3d": 6, "Ra 6d": 3, "the rest": 5}, "shares_of_the_lowest_empty_state_percent": {"Ca 3d": 17, "Ra 6d": 13, "N 2p": 3, "the rest": 67}}, "ground_state": {"method": "r²SCAN", "program": "our DFT code", "energy_above_hull_meV_per_atom": 0, "magnetic_order": "none"}, "notes_on_the_results": {"notes": ["The rest of the states lies in shells that aren't named, such as most elements' outer s, or in no orbital, as between the atoms. At the conduction-band bottom it is so large that the named shells are a poor description. Most metals' empty p shells aren't projected on, so their neighbours' counts and shares take in part of that weight."]}, "run_times": {"this_property": ["Our DFT code, r²SCAN single point with density of states, 2 runs (26 atoms, 75 k-points, 500-point k-mesh for the density of states): 2.0 to 2.9 min each on 16 vCPUs (Intel Xeon).", "Of these, the runs added for the analysis of the shells (methods run: r²SCAN) used 46 vCPU-minutes.", "Of these, the runs added for the analysis of the band edges (methods run: r²SCAN) used 33 vCPU-minutes.", "A calculation may also rest on runs that weren't added for it."]}}